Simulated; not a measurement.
{"material": "amorphous Ge₂₆As₂₀Se₅₄", "family": "chalcogenide glasses", "design": {"Ge": 26, "As": 20, "Sb": 0, "Si": 0, "Ga": 0, "chalcogens": {"Se": 100}}, "nominal_atomic_percent": {"Ge": 26, "As": 20, "Se": 54.0}, "method": "One small cell of this glass, which a learned potential quenched from the melt. r²SCAN-D3 in the DFT code relaxed the atoms without spin, in a cell whose volume the potential had set, and HSE06 was run on the result. A gap lies between a cell's highest filled and lowest empty levels at Γ. The gap without tail states leaves about four orbitals per hundred atoms out of each band. The formation energy is from the elements' crystals, with no correction. The quench is many orders of magnitude faster than any real melt's, and the glass has no hydrogen or pores, so a deposited film may be denser or lighter. This composition may crystallise or unmix when it is really melted. In tests r²SCAN-D3 lowered the potential's resting cells by 20 to 75 meV/atom, so the potential's structures are approximate.", "check_against_measurements": "None of these values has been checked against measurements.", "atoms_in_the_cell": {"As": 16, "Ge": 20, "Se": 43}, "shows_crystalline_order": false, "formation_energy_ev_per_atom": -0.109, "r2scan_gap_ev": 0.887, "r2scan_gap_without_tail_states_ev": 1.622, "hse06_gap_ev": 1.286, "hse06_gap_without_tail_states_ev": 2.136, "relaxation": {"converged": true, "steps": 11, "energy_change_ev": -2.241, "largest_force_left_ev_per_angstrom": 0.053}, "structure_from_the_learned_potential": {"cubic_cell_side_angstrom": 13.32, "positions_angstrom": {"As": [[5.997, 11.96, 6.971], [1.75, 12.072, 5.64], [6.106, 8.651, 5.12], [8.615, 6.197, 10.085], [8.224, 11.296, 1.222], [1.784, 0.035, 7.771], [5.07, 6.139, 11.469], [11.799, 10.184, 4.257], [7.01, 4.982, 8.581], [0.929, 10.126, 11.0], [5.75, 11.016, 4.532], [13.082, 4.79, 3.44], [1.837, 3.987, 4.595], [5.035, 12.098, 9.448], [7.287, 7.113, 12.001], [6.044, 8.81, 7.619]], "Ge": [[6.235, 1.059, 7.378], [7.974, 3.126, 5.847], [5.075, 4.701, 1.21], [10.104, 8.225, 2.118], [12.496, 6.856, 4.694], [8.541, 11.486, 7.177], [1.571, 0.44, 2.402], [5.755, 0.706, 0.29], [1.088, 12.084, 12.51], [8.471, 9.847, 10.05], [1.026, 6.5, 10.964], [7.749, 3.662, 12.899], [11.963, 11.161, 10.447], [12.699, 13.015, 8.569], [12.77, 12.431, 4.807], [12.853, 1.389, 11.665], [8.011, 1.256, 2.652], [11.628, 7.557, 12.209], [1.079, 3.88, 0.371], [1.316, 6.008, 7.481]], "Se": [[8.649, 12.387, 3.367], [12.615, 0.665, 3.026], [2.164, 7.501, 9.137], [12.228, 3.044, 13.262], [12.349, 6.437, 7.029], [2.806, 11.41, 8.771], [2.049, 4.427, 11.559], [10.247, 9.515, 11.729], [6.465, 9.207, 11.122], [0.477, 8.836, 4.365], [0.989, 5.866, 1.708], [5.625, 2.669, 5.757], [3.908, 9.494, 4.731], [9.307, 2.821, 3.89], [4.343, 6.882, 0.285], [2.046, 11.673, 1.306], [5.883, 11.622, 0.952], [12.092, 6.136, 10.379], [5.276, 6.559, 8.071], [8.414, 1.375, 0.211], [5.682, 1.579, 2.628], [5.473, 3.707, 12.06], [2.605, 2.366, 1.41], [10.588, 6.402, 0.648], [1.832, 0.772, 11.476], [0.644, 8.329, 12.71], [8.372, 5.353, 6.608], [8.671, 12.131, 9.555], [11.374, 13.241, 6.542], [8.537, 1.626, 7.618], [2.618, 6.085, 5.487], [11.877, 1.751, 9.562], [11.955, 12.622, 12.598], [9.294, 4.145, 11.164], [0.603, 2.901, 6.39], [4.971, 1.192, 9.379], [7.85, 9.003, 1.901], [1.629, 3.803, 8.319], [10.159, 7.223, 4.292], [7.532, 5.107, 1.409], [11.554, 10.115, 1.856], [8.526, 8.825, 7.835], [2.965, 0.353, 4.363]]}}, "structure_relaxed_by_dft": {"cubic_cell_side_angstrom": 13.32, "positions_angstrom": {"As": [[6.108, 11.818, 7.115], [1.854, 12.096, 5.411], [6.236, 8.608, 5.173], [8.602, 6.142, 10.284], [8.189, 11.292, 1.276], [1.912, 0.2, 7.409], [4.984, 6.307, 12.015], [11.692, 10.264, 4.234], [7.082, 4.952, 8.711], [1.689, 10.152, 10.761], [5.512, 10.953, 4.801], [12.799, 4.783, 3.282], [1.638, 4.071, 4.32], [4.88, 11.892, 9.314], [7.292, 7.217, 12.165], [6.116, 8.75, 7.651]], "Ge": [[6.222, 0.932, 7.416], [8.047, 3.003, 5.956], [5.079, 4.821, 1.706], [9.972, 8.258, 2.131], [12.292, 6.836, 4.633], [8.712, 11.592, 7.386], [1.6, 0.523, 2.211], [5.785, 0.69, 0.233], [1.278, 12.024, 12.258], [8.259, 9.927, 10.302], [1.04, 6.66, 10.935], [7.669, 3.767, 13.19], [12.45, 10.851, 10.005], [12.948, 12.986, 8.407], [12.867, 12.437, 4.628], [12.869, 1.274, 11.422], [7.926, 1.274, 2.746], [11.826, 8.025, 12.534], [0.978, 3.885, 0.154], [1.119, 5.931, 7.367]], "Se": [[8.535, 12.448, 3.492], [12.676, 0.798, 2.925], [2.079, 7.424, 8.918], [12.207, 2.816, 13.115], [12.146, 6.273, 6.941], [2.636, 11.493, 8.561], [2.094, 4.539, 11.482], [9.954, 9.594, 11.823], [6.171, 9.103, 11.072], [0.298, 8.818, 4.343], [0.797, 5.805, 1.532], [5.679, 2.621, 5.863], [3.913, 9.242, 5.139], [9.286, 2.825, 3.959], [4.404, 7.089, 0.826], [2.031, 11.744, 1.152], [5.877, 11.618, 0.864], [12.066, 6.358, 10.717], [5.393, 6.47, 8.062], [8.406, 1.393, 0.338], [5.66, 1.779, 2.528], [5.358, 3.825, 12.517], [2.58, 2.418, 1.174], [10.584, 6.513, 0.72], [1.871, 0.813, 11.266], [1.587, 8.338, 12.517], [8.636, 5.096, 6.859], [8.484, 12.211, 9.784], [11.512, 13.143, 6.446], [8.553, 1.361, 7.626], [2.408, 6.093, 5.382], [11.95, 1.701, 9.34], [12.155, 12.36, 12.128], [9.16, 4.069, 11.395], [0.497, 2.857, 6.137], [5.05, 0.966, 9.476], [7.718, 9.039, 1.951], [1.549, 3.706, 8.042], [9.976, 7.388, 4.354], [7.587, 5.228, 1.656], [11.359, 10.209, 1.854], [8.506, 8.859, 8.073], [3.049, 0.36, 4.072]]}}, "run_times": ["a learned potential's quench at 0.5 K/ps in LAMMPS, 4 melts to a run, 4 runs (400 atoms): 5,241 to 9,499 s each on 4 vCPUs (AMD EPYC).", "a learned potential's quench of 6 small cells in LAMMPS (80 atoms): 340 s on 4 vCPUs (AMD EPYC).", "r²SCAN-D3 relaxation, 6 runs (79 to 81 atoms): 134 to 1,219 s each on 16 vCPUs (Intel Xeon).", "r²SCAN-D3 single point, 6 runs (79 to 81 atoms): 11 to 30 s each on 16 vCPUs (AMD EPYC, Intel Xeon).", "HSE06 single point, 6 runs (79 to 81 atoms): 43 to 70 s each on 16 vCPUs (Intel Xeon)."]}